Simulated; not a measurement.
{"formula": "FrAuO2", "space_group": "Cmcm", "property": "effective masses", "method": {"name": "r²SCAN+rVV10 without spin–orbit coupling or phonons, as the bare bands' conductivity masses, averaged over each edge's carriers at 300 K", "program": "The DFT code and BoltzTraP2 26.3.1", "known_error": "We have no test on the edges of a gap that may lie between d levels, whose masses depend strongly on the functional."}, "notes": ["A carrier's mass is the harmonic mean over directions.", "The distance to the next band is the least at one k-point, among the states within 0.1 eV of the edge.", "Spin–orbit coupling on its heavy atoms can change the masses markedly.", "Coordinates of k are in the reciprocal axes of the conventional cell.", "The remaining notes are on the crystal's structure and ground state.", "Nearly all the compounds of Fr from which the hull is built are copies of like elements' compounds, so a missing competing phase is likelier than usual.", "In our tests on compounds of Rh, Ir, Pd, Pt or Au with oxygen or a halogen, the gap in r²SCAN+rVV10 was typically 30 to 50% narrower than HSE06's, which may itself be too wide."], "caution": "Some of these results are doubtful; see the notes after them.", "structure": {"cell": {"a": 5.185, "b": 12.739, "c": 6.046}, "sites": [["Fr", "4c", 0, 0.1927, 0.25], ["Au", "4c", 0, 0.4977, 0.25], ["O", "8f", 0, 0.3964, 0.5043]], "relaxed_in": "r²SCAN+rVV10", "starting_structure": "a guess, made by putting other elements into another crystal's structure, with its cell estimated from like compounds, by learned potentials and a fit to DFT's volumes"}, "values": {"electron_mass_mₑ": 1.9, "electron_masses_by_direction_mₑ": {"along c": 0.82, "along a": 3.9, "along b": 10}, "electron_density_of_states_mass_mₑ": 4.0, "effective_density_of_conduction_states_at_300_K_per_cm3": 2e+20, "conduction_bottom_at": "near k = (0, 1, 0.44)", "distance_to_the_next_conduction_band_eV": 0.0, "hole_mass_mₑ": 2.3, "hole_masses_by_direction_mₑ": {"along c": 0.94, "along a": 4.7, "along b": 27}, "hole_density_of_states_mass_mₑ": 5.5, "effective_density_of_valence_states_at_300_K_per_cm3": 3.2e+20, "valence_top_at": "near k = (0.48, 0, 0)", "distance_to_the_next_valence_band_eV": 0.0}, "ground_state": {"method": "r²SCAN+rVV10", "program": "dft", "energy_above_hull_meV_per_atom": 0, "magnetic_order": "none"}, "notes_on_the_results": {"notes": ["The gap of these bands, 1.96 eV, is well under HSE06's with spin–orbit coupling, 3.32, so their edges may be other states than the real ones, or have other shapes."]}, "run_times": {"this_property": ["r²SCAN+rVV10 single point with band energies, 2 runs (8 atoms, 48 k-points): 22 s (bands at 2 k-points) and 34 s (bands at 62 k-points) on 4 vCPUs (Intel Xeon).", "r²SCAN+rVV10 single point with band energies, 5 runs (8 atoms, 48 k-points): from 11 s (bands at 281 k-points) to 20 s (bands at 251 k-points) on 16 vCPUs, summing to 72 s.", "BoltzTraP2, band interpolation and Boltzmann transport (8 atoms, 4 bands, 802 irreducible k-points): 36 s on 4 vCPUs (AMD EPYC).", "Together these used 25 vCPU-minutes."]}}